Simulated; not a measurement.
{"property": "local vibrational modes of a defect", "host": "cuprite Cu₂O", "formula": "Cu2O", "defect": "Cl on a site of O paired with an interstitial H", "symbol": "Cl_O–H_i", "charge": "0", "space_group_of_the_host": "Pn-3m", "series": ["Local modes of an interstitial H paired with another defect, in cuprite Cu₂O", "Local modes of Cl_O–H_i in cuprite Cu₂O, by charge", "Local modes of Cl_O–H_i(0) across hosts"], "method": "Every value is calculated by DFT, and not measured, in the plane-wave PAW program VASP 6.6.1, and is in the meta-GGA r²SCAN unless it's under another method's name. The cell has 120 sites, on the lattice of r²SCAN in our DFT code, with one mean-value k-point, a cutoff of 500 eV and the PAW files Cl_GW, Cu_GW, H_GW and O_GW_new. Each run began with a rough one in PBEsol. The form and spin that it starts from were the lowest at this charge in HSE06, in a search of many sites, shapes and spins in our DFT code, on an earlier build, in which this charge is stable for some Fermi levels. That leaves out states whose carrier spreads into the host's bands. Such a search misses a lower form in about 4% of cases. r²SCAN relaxed that start, and moved the light atom (H#1) by ±0.02 Å along three axes. The other force constants began as the perfect supercell's in r²SCAN, with guessed springs for new bonds. Those that a local mode needs were then calculated, by further moves along it, until at least 95% of it lay along calculated moves. That analysis is by our own code. To compare methods, the GGAs PBEsol and RPBE were each set to relax the defect in that cell, and to move it there along the highest of those modes, up to three (only the highest of a degenerate set), allowing for a small change in their shape. All keep that one lattice. Each method's own would change its values. There is no dispersion term, spin–orbit coupling, temperature or zero-point expansion of the lattice.", "lab_check": "For modes of H, r²SCAN passed a check against 43 measured lines, mostly stretches, in Si, Ge, III–V and II–VI compounds and oxides. Taking the anharmonic fundamental where one is given, it was 3.3% off on average and 12% at worst, and its changes between defects in one host were 15% off, with the right sign in all 61 that were over 3%. Ten of those stretches have only a harmonic value, which was 5% too high on average. With the same anharmonic shifts, HSE06 was about 4% off (mostly too high), PBEsol 6% (mostly too low) and RPBE 3%. Over both H and heavier atoms, 45 isotope shifts were 4.6% off. Most of the measured lines were read in abstracts, reviews and tables, and no mode in a gap of the host's bands was among them.", "known_error": "Most defects' modes in such crystals differ by under 3% between this cell and a smaller one. But among those for which the smaller was given up, as here, they differed by up to 15%, and no cell larger than this one was tried. Harder PAW files at 950 eV changed 115 defects' modes by 0.5% on average and 7% at most. Moving every atom changed three defects' by at most 0.2%. A mode near a band's edge can count as local in one cell and not in another, and one can be missed if it's weakly localised, above all in a gap, or if it lies mostly on a displaced neighbour. Under 1,000 cm⁻¹ HSE06's values, which come from its forces, are now and then rough. ", "definitions": "A local mode here lies outside the perfect crystal's phonon bands (over 1% above their top, or in a gap and 2.5% clear of them), and has at least 30% of its kinetic energy on the light atoms and their neighbours. The defect's other atoms may have modes of their own, which are given apart, and only where they were calculated and lie over 2% above the bands. The point group is that of the atoms within about 3 Å of the defect, to 0.05 Å. Modes that it makes degenerate are given as one, at their mean, since the cell's shape and its k-points can split them, and can lower the point group too. Wavenumbers are harmonic unless they're called anharmonic, and are for each element's commonest isotope. Whether a mode shows in infrared absorption or Raman scattering isn't calculated. A light atom's force constants and own wavenumbers are with every other atom held, along its three principal axes, and aren't lines of a spectrum. Its quartiles are those of the wavenumbers among which its kinetic energy along that axis is shared once all atoms move. Inside the host's bands these are rough, since they rest mostly on the perfect crystal's force constants, and are no sharp lines. A small v is a vacancy.", "notes": ["In the search r²SCAN preferred a somewhat different structure, so in r²SCAN this one may be metastable.", "A smaller cell, of 72 sites, was tried first and given up. A light atom's bond came out 8.0% off the search's.", "In a cell of 72 sites with one k-point its structure, its electrons or its highest mode changed, so the methods aren't compared there, and HSE06 wasn't run.", "Its values may then still depend on the cell's size and the k-points.", "RPBE has no values, as by our test it relaxed to another structure, or put the unpaired electrons elsewhere."], "structure_in_r²SCAN": {"shape": "One H lies between the sites, with 3 Cu at 1.55 to 1.61 Å. One Cl lies between the sites, with 5 Cu at 2.19 to 2.78 Å and 1 H at 2.79 Å. A 4-fold site of O is empty, 1.60 Å from the H and 1.34 Å from the Cl. Those two atoms are 2.79 Å apart. Of the host's other atoms, these have drawn together: Cu–Cu from 3.00 to 2.40 Å.", "point_group": "C1", "atoms_Å": {"H#1": "0.000 0.000 0.000", "Cu#2": "-1.475 0.333 -0.330", "Cu#3": "0.233 0.342 1.545", "Cu#4": "0.294 -1.530 -0.414", "Cu#5": "-2.678 -1.869 2.226", "Cl#6": "-0.536 -2.051 1.814"}, "largest_force_left_eV/Å": 0.007}, "electrons_in_r²SCAN": {"net_spin_μB": 0, "least_gap_within_one_spin_at_the_k_point_eV": 1.0, "energies_of_other_net_spins_above_it_unrelaxed_eV": {"2 μB": 0.99}}, "top_of_the_host's_phonon_bands_in_r²SCAN": "648 cm⁻¹, from the force constants of a perfect cell of 120 sites. Those lack the long-range field of the longest longitudinal optical waves, which may lie higher, or in a gap. Without that field a gap among the optical bands can also close, and a mode in it then isn't listed.", "local_modes": [{"r²SCAN_wavenumber_cm⁻¹": 1559, "degeneracy": 1, "lies": "141% above the host's phonon bands", "motion": "It mainly stretches Cu#2–H#1.", "shares_of_its_kinetic_energy": {"H#1": 0.99}, "moves_for_a_longest_of_1": {"H#1": "0.85 -0.33 0.42"}, "changes_of_bonds_with_those_moves": {"H#1–Cu#2": 0.98, "H#1–Cu#3": -0.46, "H#1–Cu#4": -0.37}, "direction_of_H#1's_move": "23° from a ⟨111⟩ direction", "isotopes_in_r²SCAN": [{"change": "D in place of H at H#1", "wavenumber_cm⁻¹": 1110, "shift_cm⁻¹": -448.9, "ratio_of_H's_to_D's": 1.404}], "by_method_cm⁻¹": {"r²SCAN": 1559, "PBEsol": 1467}, "methods'_range_as_%_of_their_mean": 6.1}, {"r²SCAN_wavenumber_cm⁻¹": 1378, "degeneracy": 1, "lies": "113% above the host's phonon bands", "shares_of_its_kinetic_energy": {"H#1": 0.99}, "moves_for_a_longest_of_1": {"H#1": "-0.09 0.68 0.73"}, "changes_of_bonds_with_those_moves": {"H#1–Cu#3": -0.85, "H#1–Cu#4": 0.86}, "direction_of_H#1's_move": "5° from a ⟨110⟩ direction", "isotopes_in_r²SCAN": [{"change": "D in place of H at H#1", "wavenumber_cm⁻¹": 982, "shift_cm⁻¹": -396.7, "ratio_of_H's_to_D's": 1.404}], "by_method_cm⁻¹": {"r²SCAN": 1378, "PBEsol": 1309}, "methods'_range_as_%_of_their_mean": 5.2}, {"r²SCAN_wavenumber_cm⁻¹": 947, "degeneracy": 1, "lies": "46% above the host's phonon bands", "shares_of_its_kinetic_energy": {"H#1": 0.95}, "moves_for_a_longest_of_1": {"H#1": "0.52 0.65 -0.55"}, "changes_of_bonds_with_those_moves": {"H#1–Cu#2": 0.25, "H#1–Cu#3": 0.33, "H#1–Cu#4": 0.4}, "direction_of_H#1's_move": "6° from a ⟨111⟩ direction", "isotopes_in_r²SCAN": [{"change": "D in place of H at H#1", "no_value": "It then mixes with other modes, or no longer counts as local."}], "by_method_cm⁻¹": {"r²SCAN": 947, "PBEsol": 979}, "methods'_range_as_%_of_their_mean": 3.3}], "light_atoms_in_r²SCAN": [{"atom": "H#1", "neighbours_Å": {"Cu#2": 1.548, "Cu#3": 1.599, "Cu#4": 1.612}, "principal_axes": [{"axis": "-0.84 0.33 -0.42", "force_constant_eV/Å²": 8.9, "own_wavenumber_cm⁻¹": 1549, "quartiles_cm⁻¹": [1560, 1560, 1560]}, {"axis": "-0.09 0.68 0.72", "force_constant_eV/Å²": 6.95, "own_wavenumber_cm⁻¹": 1370, "quartiles_cm⁻¹": [1380, 1380, 1380]}, {"axis": "0.53 0.65 -0.55", "force_constant_eV/Å²": 3.19, "own_wavenumber_cm⁻¹": 927, "quartiles_cm⁻¹": [950, 950, 950]}], "harmonic_zero_point_energy_saved_by_D_meV": 69}], "bonds_by_method_Å": {"mean from H#1 to Cu#2 and Cu#3": {"r²SCAN": 1.573, "PBEsol": 1.592}}, "host_crystal": {"primitive_cell_Å": ["4.2470 0.0000 0.0000", "0.0000 4.2470 0.0000", "0.0000 0.0000 4.2470"], "supercell_matrices": {"120 sites": [[-2, 1, 2], [2, -2, 1], [2, 1, 2]]}}, "run_times": ["r²SCAN relaxation, force constants and local modes, in VASP, in the small cell (73 atoms): 8,140 s on 16 vCPUs (AMD EPYC).", "r²SCAN relaxation, force constants and local modes, in VASP, in the main cell (121 atoms): 11,368 s on 32 vCPUs (AMD EPYC).", "r²SCAN relaxation and displacements, in VASP, in the small cell (73 atoms): 8,782 s on 16 vCPUs (AMD EPYC).", "PBEsol relaxation and displacements, in VASP, in the main cell (121 atoms): 2,183 s on 32 vCPUs (AMD EPYC).", "RPBE relaxation and displacements, in VASP, in the main cell (121 atoms): 4,523 s on 32 vCPUs (Intel Xeon).", "r²SCAN single point at another spin, in VASP, in the main cell (121 atoms): 472 s on 32 vCPUs (AMD EPYC)."]}